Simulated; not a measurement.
{"series": "Pairs of Lu on a site of Hf with a defect between the sites in monoclinic HfO2, at the charge +1", "what_changes": "the partner", "about": "These values are gathered from the members' own records, and the series may have further members that aren't given here. A pair of members is compared in the methods that have both. The methods disagree on it if two put it in opposite orders, each by more than any stated margin, and it's otherwise too close to tell if one is within that margin. Signs are counted likewise. A percentage is null where the mean size is within the margin. Agreement between methods doesn't show that they're right.", "quantities": [{"quantity": "the relaxation volume with the Fermi level tied to the conduction band's edge, in Å³", "methods_and_checks": ["Plane-wave PAW DFT, from supercells' stresses, with each method on its own lattice. Against measurements, and as a share of their mean size, HSE06 missed the volumes of 12 dopants in Si, Ge, GaAs and diamond by 20% on average, the pressure shifts of 16 levels in Si, Ge, GaAs and InP by 19%, and the traceless dipoles of 6 defects in Si and diamond by 26%, with every clear sign right. Most of those levels' shifts are largely the band's own. No other host was checked, and so no oxide or nitride."], "members": [{"member": "an interstitial Cu", "HSE06": 11.4, "DD-r²SCAN": 12.8, "r²SCAN": 12.4}, {"member": "an interstitial Li", "HSE06": 8.6, "DD-r²SCAN": 9.2, "HSEsol": 9.1}], "agreement": {"margin": 0.7, "all methods": {"on_each_member's_sign": {"agree": 2, "disagree": 0}, "on_each_pair's_order": {"agree": 1, "disagree": 0}}, "DD-r²SCAN against HSE06": {"on_each_member's_sign": {"agree": 2, "disagree": 0}, "on_each_pair's_order": {"agree": 1, "disagree": 0}, "mean_difference": 1.0, "mean_absolute_difference_as_percent_of_the_mean_size": 10.0, "mean_absolute_difference_in_changes_between_members_as_percent_of_their_mean_size": 28.6}}}]}